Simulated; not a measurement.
{"subject": "a clean grain boundary", "material": "RuAl (CsCl type)", "boundary": "Σ15 (5-12)[11-2] symmetric tilt boundary", "method": "Plane-wave PAW DFT in our DFT code, at 0 K, without vibrations or spin–orbit coupling. The cell is a periodic bicrystal of 88 atoms, with two equivalent boundaries about 12 Å apart. r²SCAN relaxed its atoms (to 0.01 eV/Å, from a shaken start in place of the program's test for saddles) and its third vector, with the other two held at r²SCAN's bulk lattice. The boundary's energy is the bicrystal's excess over the perfect crystal, on the same k-points in the plane. The work of separation is the energy to part one boundary into two faces in the same repeat, so it has no plastic work and no larger reconstruction. The faces are as the cut leaves them, and may keep part of the boundary. They may also be rough, or rebuild within that repeat as they relax. r²SCAN relaxed the faces on a coarser mesh, and their energy is on the bicrystal's. The values in PBEsol and RPBE are single points on r²SCAN's structures, scaled evenly to each method's own bulk volume. The bicrystal's mesh has 72 k-points, a Gaussian smearing of 0.15 eV is extrapolated to none, and the smooth cutoff's middle is 450 eV in r²SCAN, 450 eV in PBEsol and 450 eV in RPBE. The search for lower electronic states was on for these energies.", "search": "Potentials only proposed the structures. 448 trials, many with annealing, varied the grains' slide and the boundary's number of atoms, in repeats of up to 2 coincidence cells, at the crystal's own composition. Most ran on the learned potential NEP89, and the learned potential PET-MAD ranked the best. The first two searches, which were independent, ended on the same energy. r²SCAN relaxed 4 candidates, and this is the lowest that ended soundly, or the simplest within 0.003 J/m² plus 0.7% of it. The cut is the weakest that the potential found in 374 trials. It tried flat and wavy cuts, and others from annealing which side each atom goes to, on a fitted count of broken bonds.", "lab_check": "Our energies of conducting compounds' boundaries have no lab check, as we found no usable measurement.", "our_tests": "These are of samples from all our crystals. Of 62 boundaries searched again, about three times as long and from other seeds, 4 fell by 3 to 5% in energy and no other by over 1%. In 30, grains 1.7 times as thick changed the energy by 1.3% on average (at most 6.5%), and the excess volume by 0.03 Å (10% of its mean). Relaxing 13 again, with no symmetry and the program's own tolerances and test for saddles, left 12 within 0.5%, while one grain of the other transformed. On six, VASP's r²SCAN was within 3% of our DFT code's in the work of separation, and in the energy within 4%, or 0.003 J/m² for a twin of 0.02.", "doubts": ["Its work of separation is an upper bound, as a larger repeat or a further search may find a weaker cut."], "geometry": {"relation": "The upper grain is the lower one turned by 180° about the boundary's normal.", "disorientation_deg": 48.2, "lower_grain's_directions": {"x": "[11-2]", "y": "[021]"}, "r²SCAN_lattice_constants_A": [2.983, 2.983, 2.983], "in_series": ["symmetric tilt about [11-2], at 78.5° (the tilt angle, which is 0° on (1-10))"]}, "boundary_energy_J_m2": {"r²SCAN": 1.732, "PBEsol": 1.703, "RPBE": 1.526}, "work_of_separation_J_m2": {"r²SCAN": 3.47, "PBEsol": 3.81, "RPBE": 3.04}, "agreement": "The methods agree on the sign of the boundary's energy, and span 12% of r²SCAN's value. The methods agree on the sign of the work of separation, and span 22% of r²SCAN's value.", "r²SCAN_plain_faces": {"about": "r²SCAN relaxed the perfect crystal's slab, 14 Å thick or more and in its smallest repeat, at the flat cut on this plane that the potential found weakest. Where the grains' planes differ, it's the mean of their two slabs. The work to those faces is the work of that cleaving less the boundary's energy.", "work_of_cleaving_the_perfect_crystal_J_m2": 5.46, "work_of_separation_to_those_faces_J_m2": 3.72}, "r²SCAN_form": {"about": "A bond joins unlike atoms within 3.23 Å, so any between like atoms go uncounted. An atom is disturbed if its nearest shells, of twelve or more atoms, lie, as a root mean square, over a tenth of the shortest bond from their places in either grain. A hole's radius is the distance from its middle to the nearest nucleus. Counts are for one boundary.", "excess_volume_A3_per_A2": 0.31, "repeat_in_coincidence_cells": 1, "repeat's_area_A2": 48.7, "the_boundary's_plane_is": "a mirror", "disturbed_atoms_per_nm2": 32.8, "net_bonds_missing_per_nm2": 12.3, "bonds_cut_in_separation_per_nm2": 45.1, "shortest_distances_A": {"bicrystal": {"Al–Al": 2.51, "Al–Ru": 2.41, "Ru–Ru": 2.3}, "bulk": {"Al–Al": 2.98, "Al–Ru": 2.58, "Ru–Ru": 2.98}}, "roomiest_hole's_radius_A": {"bicrystal": 2.23, "bulk": 1.67}}, "r²SCAN_sites": {"about": "The 12 most disturbed of the boundary's unlike sites, and then the bulk's.", "columns": ["element", "height_over_the_boundary_A", "in_each_repeat", "bonds", "shortest_bond_A", "mean_bond_A", "voronoi_volume_A3"], "rows": [["Ru", 0.0, 1, 7, 2.54, 2.6, 13.8], ["Al", 0.0, 1, 7, 2.5, 2.57, 14.0], ["Al", 0.0, 1, 9, 2.54, 2.75, 15.8], ["Ru", 0.0, 1, 9, 2.61, 2.76, 15.8], ["Al", 1.25, 2, 6, 2.41, 2.56, 13.6], ["Ru", 1.15, 2, 6, 2.56, 2.63, 13.8], ["Al", 1.44, 2, 7, 2.52, 2.6, 14.6], ["Ru", 1.43, 2, 7, 2.52, 2.59, 14.3], ["Al", 2.13, 2, 8, 2.51, 2.59, 13.4], ["Ru", 2.05, 2, 8, 2.5, 2.62, 13.9], ["Al", 3.28, 2, 8, 2.49, 2.57, 13.1], ["Ru", 2.52, 2, 8, 2.45, 2.62, 13.6], ["Ru", "bulk", null, 8, 2.58, 2.58, 13.3], ["Al", "bulk", null, 8, 2.58, 2.58, 13.3]]}, "r²SCAN_other_forms": [{"repeat_in_coincidence_cells": 1, "boundary_energy_J_m2": 1.733, "excess_volume_A3_per_A2": 0.28}, {"repeat_in_coincidence_cells": 1, "boundary_energy_J_m2": 1.854, "excess_volume_A3_per_A2": 0.27}], "r²SCAN_structure": {"about": "The relaxed bicrystal, in Cartesian Å. One boundary lies at z = 12.29, and the other at about 0.", "cell": [[7.307, 0.0, 0.0], [0.0, 6.67, 0.0], [0.0, 0.0, 24.588]], "atoms": ["Al 5.49 4.66 0.00", "Al 6.78 0.69 0.00", "Ru 1.98 1.43 0.00", "Ru 3.04 4.00 0.00", "Ru 0.63 5.25 1.15", "Al 4.32 2.01 1.25", "Ru 6.74 2.77 1.43", "Al 3.06 6.13 1.44", "Ru 5.56 6.60 2.05", "Al 1.84 3.22 2.13", "Ru 4.26 4.10 2.52", "Al 0.64 0.76 2.55", "Ru 3.07 1.29 3.18", "Al 6.66 4.61 3.28", "Ru 1.82 5.36 3.63", "Al 5.52 2.03 3.67", "Ru 0.63 2.65 4.27", "Al 4.28 5.99 4.28", "Al 3.06 3.37 4.74", "Ru 6.71 0.02 4.76", "Al 1.82 0.64 5.36", "Ru 5.46 3.98 5.37", "Al 0.61 4.69 5.85", "Ru 4.27 1.35 5.86", "Ru 3.04 5.32 6.44", "Al 6.70 1.98 6.44", "Ru 1.85 2.69 6.92", "Al 5.48 6.03 6.93", "Ru 0.59 6.65 7.53", "Al 4.24 3.30 7.56", "Al 3.03 0.68 8.01", "Ru 6.68 4.02 8.03", "Al 1.79 4.64 8.62", "Ru 5.48 1.31 8.67", "Al 0.65 2.06 9.02", "Ru 4.24 5.38 9.12", "Al 6.67 5.91 9.74", "Ru 3.04 2.57 9.77", "Al 5.46 3.45 10.16", "Ru 1.75 0.07 10.24", "Al 4.25 0.54 10.85", "Ru 0.57 3.90 10.87", "Al 2.98 4.66 11.04", "Ru 6.67 1.42 11.15", "Al 1.81 2.01 12.29", "Al 0.53 5.98 12.29", "Ru 5.33 5.24 12.29", "Ru 4.26 2.67 12.29", "Ru 6.67 1.42 13.44", "Al 2.98 4.66 13.55", "Ru 0.57 3.90 13.72", "Al 4.25 0.54 13.74", "Ru 1.75 0.07 14.34", "Al 5.46 3.45 14.43", "Ru 3.04 2.57 14.82", "Al 6.67 5.91 14.84", "Ru 4.24 5.38 15.47", "Al 0.65 2.06 15.57", "Ru 5.48 1.31 15.92", "Al 1.79 4.64 15.97", "Ru 6.68 4.02 16.56", "Al 3.03 0.68 16.58", "Al 4.24 3.30 17.03", "Ru 0.59 6.65 17.06", "Al 5.48 6.03 17.65", "Ru 1.85 2.69 17.67", "Al 6.70 1.98 18.15", "Ru 3.04 5.32 18.15", "Ru 4.27 1.35 18.73", "Al 0.61 4.69 18.74", "Ru 5.46 3.98 19.22", "Al 1.82 0.64 19.23", "Ru 6.71 0.02 19.83", "Al 3.06 3.37 19.85", "Al 4.28 5.99 20.31", "Ru 0.63 2.65 20.32", "Al 5.52 2.03 20.92", "Ru 1.82 5.36 20.96", "Al 6.66 4.61 21.31", "Ru 3.07 1.29 21.41", "Al 0.64 0.76 22.04", "Ru 4.26 4.10 22.07", "Al 1.84 3.22 22.46", "Ru 5.56 6.60 22.54", "Al 3.06 6.13 23.15", "Ru 6.74 2.77 23.16", "Al 4.32 2.01 23.34", "Ru 0.63 5.25 23.44"]}, "notes_on_the_results": {"doubts": ["In r²SCAN, PBEsol and RPBE the cleaved cell is spin-polarised."]}, "run_times": ["search for the boundary's low forms, on the learned potential NEP89 (in LAMMPS) and the learned potential PET-MAD, 2 runs: 385 to 441 s each on 16 vCPUs (AMD EPYC).", "r²SCAN relaxation of the bulk, in our DFT code (2 atoms): 21 s on 16 vCPUs (AMD EPYC).", "r²SCAN relaxation of one form of the boundary, with single points of it and of the perfect crystal, in our DFT code, 3 runs (88 atoms): 257 to 550 s each on 16 vCPUs (AMD EPYC, Intel Xeon).", "r²SCAN relaxation of one form of the boundary, with single points of it and of the perfect crystal, in our DFT code (180 atoms): 336 s on 32 vCPUs (AMD EPYC).", "r²SCAN single points of the bicrystal and the perfect crystal, in our DFT code, 3 runs (88 atoms): 522 to 891 s each on 16 vCPUs (AMD EPYC).", "search for the weakest cut, on the learned potential PET-MAD (88 atoms): 88 s on 16 vCPUs (AMD EPYC).", "r²SCAN relaxation and single point of the cleaved cell, in our DFT code, 2 runs (88 atoms): 1,662 to 1,889 s each on 32 vCPUs (Intel Xeon).", "search for the weakest cut, by annealing on broken bonds and then on the learned potential PET-MAD (88 atoms): 320 s on 16 vCPUs (Intel Xeon).", "r²SCAN relaxation and single point of the cleaved cell, in our DFT code, 2 runs (52 to 88 atoms): 64 to 117 s each on one H100.", "PBEsol relaxation of the bulk, in our DFT code (2 atoms): 11 s on 16 vCPUs (AMD EPYC).", "PBEsol single points of the bicrystal and the perfect crystal, in our DFT code (88 atoms): 304 s on 16 vCPUs (AMD EPYC).", "PBEsol single point of the cleaved cell, in our DFT code (88 atoms): 30 s on one H100.", "RPBE relaxation of the bulk, in our DFT code (2 atoms): 16 s on 16 vCPUs (AMD EPYC).", "RPBE single points of the bicrystal and the perfect crystal, in our DFT code (88 atoms): 314 s on 16 vCPUs (AMD EPYC).", "RPBE single point of the cleaved cell, in our DFT code (88 atoms): 30 s on one H100.", "search for the perfect crystal's weakest flat cut, on the learned potential PET-MAD (52 atoms): 30 s on 8 vCPUs (AMD EPYC)."]}